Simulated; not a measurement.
{"material": "Imma Zn₂SnO₄(010) [spinel (110)] on P3₁21 Te(10-10)", "family": "junctions of semiconductors and insulators", "design": {"substrate": "Te", "film": "Zn2SnO4", "fit": 1}, "method": "One abrupt interface between two stoichiometric slabs in vacuum, at 0 K, with the film strained to the substrate. Indices are on the axes of each space group's standard setting. Each crystal was relaxed beforehand in r²SCAN+rVV10 in VASP. The learned potential PET-MAD ranked its faces and endings, and with D3 chose the arrangement, and but for magnetic metals and some other magnets set the film's thinning and inner displacements and each slab's far face, which DFT holds as they are. r²SCAN+rVV10 in our DFT code (PAW, 480 eV, dipole correction) relaxed up to 6 Å on each side of the interface, and the same atoms of each slab alone, for up to three pairs of endings. The values are those of the pair with the highest work of separation less the cost of its two cuts, which is the potential's less what the bare slabs gain in DFT. Band edges are those of the unstrained bulk crystals in HSE06, plus any spin–orbit shift from r²SCAN in VASP, lined up by the atoms' potentials in each slab's middle, and followed to the interface along any field there.", "check_against_measurements": {"summary": "The valence offsets were compared with published measurements on 103 pairs, whatever face was measured, and the conduction offsets on 40, many of them derived from measured gaps. They were 0.91 and 0.93 eV off (root mean square). Half of the valence offsets were within 0.38 eV, but 19 missed by over 1 eV, and the worst by 3.9 eV. Sorted afterwards, those with a face that is said to be made neutral by a partly filled plane, or with a warning of a field, did no better than predicting no change, and those with a gap of over 6 eV were about 1.2 eV off. The work and the dipole are unchecked. About a fifth of the library was added after this comparison: most of its magnets, ordered alloys and semimetals, every crystal of over 24 atoms, and those with Pr, Nd or a noble gas.", "properties": {"valence offset": {"bar": "missed, with a mean error in a change of 0.92 eV, against a bar of 0.35 and 1.76 for predicting no change", "least_change_taken_as_resolved": "0.95 eV"}, "conduction offset": {"bar": "missed, with a mean error in a change of 0.70 eV, against a bar of 0.35 and 1.42 for predicting no change", "least_change_taken_as_resolved": "0.95 eV"}}}, "known_limit": "Our DFT code often warns that a k-mesh, which is shifted off Γ, lacks the crystal's symmetry. For 107 bulk crystals with that warning, the HSE06 gaps were within 0.1 eV of VASP's. Its effect on the slabs is untested.", "warnings": ["Zn₂SnO₄ is a small ordered cell, which stands for a crystal whose mixed atoms are usually disordered. Its gap and band edges may differ from a random one's by a few tenths of an eV.", "Nothing tests how far the two crystals would react in time, or whether this interface could be grown. Other faces, endings or oxygen contents can give very different values."], "substrate": {"formula": "Te", "space_group": "P3_121", "lattice_lengths_A": [4.467, 4.467, 5.95], "face": "(10-10)", "cells_in_the_ending": 1, "outer_planes_before_relaxing": "Te, Te at 1.0 Å, Te at 2.1 Å", "hse06_gap_eV": 0.41, "r2scan_rvv10_gap_without_spin_orbit_coupling_eV": 0.34, "spin_orbit_coupling_included": true, "bare_ionisation_energy_eV": 4.7, "bare_electron_affinity_eV": 4.29}, "film": {"formula": "Zn2SnO4", "space_group": "Imma", "lattice_lengths_A": [5.984, 6.236, 8.66], "face": "(010)", "cells_in_the_ending": 1, "outer_planes_before_relaxing": "Sn₂O₄, Zn₄O₄ at 1.7 Å", "on_the_relaxed_bare_face": "each element's outermost atom lies at a depth of 0.0 Å for O, 0.2 Å for Sn and 1.5 Å for Zn", "note": "The lattice lengths are the unstrained crystal's, and the bare levels the strained film's.", "hse06_gap_eV": 2.82, "r2scan_rvv10_gap_without_spin_orbit_coupling_eV": 1.53, "spin_orbit_coupling_included": true, "bare_ionisation_energy_eV": 7.05, "bare_electron_affinity_eV": 4.24}, "fit": "1 cell of Zn₂SnO₄(010) on 2 of Te(10-10), with [100] along [0001], in 53.2 Å² and 148 atoms; the film is strained by +3.2% and −0.6% in the plane and −1.0% along its normal", "values": {"valence_offset_eV": -2.37, "conduction_offset_eV": 0.03, "work_of_separation_J_per_m2": 0.81, "shortest_distance_across_A": 2.15, "interface_dipole_eV": -0.02, "alignment": "between types I and II, as the two conduction edges are nearly level"}, "standard_errors": {}, "definitions": {"valence_offset_eV": "The film's valence edge less the substrate's.", "conduction_offset_eV": "The film's conduction edge less the substrate's.", "work_of_separation_J_per_m2": "The energy to part the interface into two relaxed slabs, with the film still strained.", "shortest_distance_across_A": "The shortest distance between an atom of the substrate and one of the film.", "interface_dipole_eV": "How far joining raises the film's levels against the substrate's, from where a common vacuum level puts them."}, "search": ["the learned potential PET-MAD, with D3's dispersion, relaxed 32 placings of 2 pairs of endings, and has a work of separation of 0.77 J/m² for this one", "Te ends, before relaxing and in one cell of its face, in Te, Te at 1.0 Å, Te at 2.1 Å", "Zn₂SnO₄ ends, before relaxing and in one cell of its face, in Sn₂O₄, Zn₄O₄ at 1.7 Å", "Zn₂SnO₄'s indices are on its ordered cell's axes, and its (010) is the (110) face of its parent spinel"], "other_endings": ["in the same DFT with Zn₂SnO₄ ending in Zn₄O₄, Sn₂O₄ at 1.6 Å, which ranks 0.31 J/m² behind: valence offset −1.84 eV, conduction offset +0.56 eV, dipole +0.63 eV and work of separation 0.49 J/m², with a bare ionisation energy of 7.17 eV for Zn₂SnO₄ and Zn–Te nearest across (its joined cell's furthest atom, of Zn, moved 0.73 Å)"], "bonding": "shortest distance across 2.15 Å (O–Te, the film's atom first); contacts within 1.17 times their covalent radii and 0.7 Å of both atoms' shortest: O–Te 3.8 per nm² at 2.15–2.27 Å, Sn–Te 3.8 per nm² at 2.89–3.04 Å", "structure": {"cell_A": [[0.0, 5.95, 0.0], [-8.933, 0.0, 0.0], [0.0, 0.0, 60.48]], "symbols": "Te Te Te Te Te Te Te Te Te Te Te Te Te Te Te Te Te Te Te Te Te Te Te Te Te Te Te Te Te Te Te Te Te Te Te Te Zn Zn Zn Zn O O O O O O Sn Sn O O Zn Zn Zn Zn O O O O O O Sn Sn O O Zn Zn Zn Zn O O O O O O Sn Sn O O Zn Zn Zn Zn O O O O O O Sn Sn O O Zn Zn Zn Zn O O O O O O Sn Sn O O Zn Zn Zn Zn O O O O O O Sn Sn O O Zn Zn Zn Zn O O O O O O Sn Sn O O Zn Zn Zn Zn O O O O O O Sn Sn O O", "substrate_atoms": 36, "positions_from_the_learned_potential_A": [[-1.72, 5.84, 7.07], [-3.4, 1.9, 7.98], [-1.65, 3.88, 9.09], [-3.89, 5.94, 10.99], [-1.18, 1.98, 12.0], [-3.87, 3.97, 13.03], [-1.64, 0.0, 14.84], [-3.42, 1.98, 15.87], [-1.64, 3.97, 16.89], [-3.87, 0.0, 18.71], [-1.18, 1.98, 19.74], [-3.87, 3.97, 20.76], [-1.64, 0.0, 22.58], [-3.42, 1.98, 23.6], [-1.62, 3.95, 24.69], [-3.79, 5.93, 26.49], [-0.93, 1.52, 27.99], [-3.51, 4.23, 28.68], [-6.18, 5.84, 7.07], [-7.86, 1.9, 7.98], [-6.12, 3.88, 9.09], [-8.36, 5.94, 10.99], [-5.65, 1.98, 12.0], [-8.34, 3.97, 13.03], [-6.11, 0.0, 14.84], [-7.88, 1.98, 15.87], [-6.11, 3.97, 16.89], [-8.34, 0.0, 18.71], [-5.65, 1.98, 19.74], [-8.34, 3.97, 20.76], [-6.11, 0.0, 22.58], [-7.88, 1.98, 23.6], [-6.12, 3.96, 24.62], [-8.33, 5.69, 26.47], [-5.44, 2.0, 27.54], [-8.05, 3.68, 28.73], [-7.46, 3.98, 53.16], [-7.46, 1.0, 53.16], [-1.55, 2.49, 52.98], [-4.44, 5.46, 52.98], [-5.51, 3.96, 53.41], [-0.48, 3.99, 53.41], [-5.51, 1.01, 53.41], [-0.47, 0.99, 53.41], [-7.65, 5.46, 51.86], [-7.27, 2.49, 51.86], [-0.8, 5.47, 52.07], [-5.19, 2.49, 52.07], [-2.86, 5.47, 51.91], [-3.13, 2.49, 51.91], [-2.99, 1.0, 50.38], [-2.99, 3.98, 50.39], [-6.42, 5.47, 50.34], [-8.5, 2.49, 50.34], [-0.85, 0.92, 50.44], [-5.14, 1.09, 50.43], [-0.85, 4.06, 50.43], [-5.14, 3.9, 50.44], [-3.16, 2.49, 48.96], [-2.83, 5.47, 48.96], [-5.23, 2.49, 48.9], [-0.76, 5.47, 48.9], [-7.29, 2.5, 48.8], [-7.63, 5.47, 48.8], [-7.46, 3.98, 47.35], [-7.46, 1.01, 47.35], [-2.04, 2.5, 47.35], [-3.95, 5.46, 47.35], [-5.24, 3.9, 47.35], [-0.75, 4.06, 47.35], [-5.24, 1.08, 47.35], [-0.75, 0.92, 47.35], [-7.63, 5.47, 45.9], [-7.29, 2.5, 45.9], [-0.76, 5.47, 45.81], [-5.23, 2.49, 45.81], [-2.82, 5.47, 45.71], [-3.17, 2.49, 45.71], [-2.99, 1.01, 44.26], [-3.0, 3.98, 44.26], [-6.51, 5.48, 44.26], [-8.41, 2.48, 44.26], [-0.78, 0.93, 44.26], [-5.21, 1.08, 44.26], [-0.78, 4.06, 44.26], [-5.21, 3.9, 44.26], [-3.17, 2.49, 42.82], [-2.82, 5.47, 42.82], [-5.23, 2.49, 42.72], [-0.76, 5.47, 42.72], [-7.29, 2.5, 42.62], [-7.63, 5.47, 42.63], [-7.46, 3.98, 41.18], [-7.46, 1.01, 41.18], [-2.04, 2.5, 41.18], [-3.95, 5.46, 41.18], [-5.24, 3.9, 41.18], [-0.75, 4.06, 41.18], [-5.24, 1.08, 41.18], [-0.75, 0.92, 41.18], [-7.63, 5.47, 39.73], [-7.29, 2.5, 39.73], [-0.76, 5.47, 39.63], [-5.23, 2.49, 39.63], [-2.82, 5.47, 39.54], [-3.17, 2.49, 39.54], [-2.99, 1.01, 38.09], [-3.0, 3.98, 38.09], [-6.51, 5.48, 38.09], [-8.41, 2.48, 38.09], [-0.78, 0.93, 38.09], [-5.21, 1.08, 38.09], [-0.78, 4.06, 38.09], [-5.21, 3.9, 38.09], [-3.17, 2.49, 36.64], [-2.82, 5.47, 36.64], [-5.23, 2.49, 36.55], [-0.76, 5.47, 36.55], [-7.29, 2.5, 36.45], [-7.63, 5.47, 36.45], [-7.45, 3.99, 35.03], [-7.44, 1.0, 35.03], [-2.04, 2.49, 35.03], [-3.93, 5.46, 35.0], [-5.23, 3.91, 35.0], [-0.77, 4.06, 34.99], [-5.23, 1.07, 35.0], [-0.76, 0.93, 35.0], [-7.65, 5.47, 33.58], [-7.27, 2.49, 33.61], [-0.77, 5.48, 33.46], [-5.2, 2.49, 33.47], [-2.84, 5.45, 33.29], [-3.14, 2.46, 33.39], [-3.01, 0.96, 31.89], [-2.9, 3.89, 31.91], [-6.5, 5.39, 31.98], [-8.48, 2.56, 32.1], [-0.79, 0.98, 31.93], [-5.26, 1.02, 31.95], [-0.73, 4.14, 31.89], [-5.24, 3.85, 31.9], [-3.32, 2.41, 30.57], [-2.57, 5.36, 30.31], [-5.36, 2.37, 30.41], [-0.52, 5.64, 30.34], [-7.4, 2.61, 30.45], [-7.45, 5.58, 30.3]], "relaxed_positions_A": [[-1.72, 5.84, 7.07], [-3.4, 1.9, 7.98], [-1.65, 3.88, 9.09], [-3.89, 5.94, 10.99], [-1.18, 1.98, 12.0], [-3.87, 3.97, 13.03], [-1.64, 0.0, 14.84], [-3.42, 1.98, 15.87], [-1.64, 3.97, 16.89], [-3.87, 0.0, 18.71], [-1.18, 1.98, 19.74], [-3.87, 3.97, 20.76], [-1.64, 0.0, 22.58], [-3.42, 1.98, 23.6], [-1.64, 3.98, 24.65], [-3.73, 5.96, 26.5], [-0.92, 1.56, 28.02], [-3.57, 4.24, 28.68], [-6.18, 5.84, 7.07], [-7.86, 1.9, 7.98], [-6.12, 3.88, 9.09], [-8.36, 5.94, 10.99], [-5.65, 1.98, 12.0], [-8.34, 3.97, 13.03], [-6.11, 0.0, 14.84], [-7.88, 1.98, 15.87], [-6.11, 3.97, 16.89], [-8.34, 0.0, 18.71], [-5.65, 1.98, 19.74], [-8.34, 3.97, 20.76], [-6.11, 0.0, 22.58], [-7.88, 1.98, 23.6], [-6.14, 3.97, 24.63], [-8.33, 5.71, 26.51], [-5.4, 2.02, 27.57], [-8.01, 3.7, 28.75], [-7.45, 3.96, 53.18], [-7.45, 0.98, 53.18], [-1.54, 2.47, 53.01], [-4.43, 5.45, 53.01], [-5.5, 3.95, 53.44], [-0.47, 3.97, 53.44], [-5.5, 1.0, 53.44], [-0.46, 0.97, 53.44], [-7.64, 5.45, 51.89], [-7.26, 2.47, 51.89], [-0.79, 5.45, 52.1], [-5.18, 2.47, 52.09], [-2.85, 5.45, 51.94], [-3.12, 2.47, 51.94], [-2.98, 0.99, 50.41], [-2.98, 3.96, 50.41], [-6.41, 5.45, 50.36], [-8.49, 2.47, 50.36], [-0.84, 0.9, 50.46], [-5.13, 1.07, 50.46], [-0.84, 4.04, 50.46], [-5.13, 3.88, 50.46], [-3.15, 2.47, 48.99], [-2.82, 5.45, 48.99], [-5.22, 2.47, 48.92], [-0.75, 5.45, 48.92], [-7.28, 2.48, 48.83], [-7.62, 5.45, 48.83], [-7.45, 3.96, 47.38], [-7.45, 0.99, 47.38], [-2.03, 2.48, 47.38], [-3.94, 5.44, 47.38], [-5.23, 3.88, 47.38], [-0.74, 4.04, 47.38], [-5.23, 1.07, 47.38], [-0.74, 0.91, 47.38], [-7.62, 5.45, 45.93], [-7.28, 2.48, 45.93], [-0.75, 5.45, 45.83], [-5.22, 2.47, 45.83], [-2.81, 5.45, 45.74], [-3.16, 2.47, 45.74], [-2.98, 0.99, 44.29], [-2.99, 3.96, 44.29], [-6.5, 5.46, 44.29], [-8.4, 2.47, 44.29], [-0.77, 0.91, 44.29], [-5.2, 1.06, 44.29], [-0.77, 4.04, 44.29], [-5.2, 3.88, 44.29], [-3.16, 2.47, 42.84], [-2.81, 5.45, 42.84], [-5.22, 2.47, 42.75], [-0.75, 5.45, 42.75], [-7.28, 2.48, 42.65], [-7.62, 5.45, 42.65], [-7.45, 3.96, 41.2], [-7.45, 0.99, 41.2], [-2.03, 2.48, 41.2], [-3.94, 5.44, 41.2], [-5.23, 3.88, 41.2], [-0.74, 4.04, 41.2], [-5.23, 1.07, 41.2], [-0.74, 0.91, 41.2], [-7.62, 5.45, 39.75], [-7.28, 2.48, 39.75], [-0.75, 5.45, 39.66], [-5.22, 2.47, 39.66], [-2.81, 5.45, 39.56], [-3.16, 2.47, 39.56], [-2.98, 0.99, 38.12], [-2.99, 3.96, 38.11], [-6.5, 5.46, 38.11], [-8.4, 2.47, 38.11], [-0.77, 0.91, 38.11], [-5.2, 1.06, 38.11], [-0.77, 4.04, 38.11], [-5.2, 3.88, 38.11], [-3.16, 2.47, 36.67], [-2.81, 5.45, 36.67], [-5.22, 2.47, 36.57], [-0.75, 5.45, 36.57], [-7.28, 2.48, 36.48], [-7.62, 5.45, 36.48], [-7.45, 3.96, 35.05], [-7.44, 0.98, 35.04], [-2.03, 2.47, 35.04], [-3.92, 5.44, 35.01], [-5.21, 3.88, 35.03], [-0.76, 4.04, 35.03], [-5.21, 1.06, 35.04], [-0.75, 0.91, 35.03], [-7.65, 5.44, 33.62], [-7.24, 2.47, 33.65], [-0.77, 5.46, 33.49], [-5.18, 2.47, 33.5], [-2.83, 5.42, 33.32], [-3.13, 2.44, 33.4], [-3.0, 0.92, 31.9], [-2.88, 3.86, 31.9], [-6.48, 5.36, 32.03], [-8.46, 2.53, 32.13], [-0.77, 0.96, 31.97], [-5.24, 1.0, 31.99], [-0.72, 4.11, 31.93], [-5.23, 3.82, 31.94], [-3.33, 2.38, 30.58], [-2.55, 5.36, 30.37], [-5.37, 2.33, 30.44], [-0.5, 5.62, 30.37], [-7.38, 2.6, 30.49], [-7.44, 5.58, 30.38]], "largest_force_eV_per_A": 0.036}, "run_times": ["structure search with the learned potential PET-MAD and D3 (148 atoms): 395 s on 16 vCPUs (Intel Xeon).", "r²SCAN+rVV10 potentials and edges of a bulk crystal in our DFT code, 2 runs (3 to 14 atoms): 4 to 10 s each on 16 vCPUs (AMD EPYC).", "HSE06 band edges of a bulk crystal in our DFT code, 2 runs (3 to 14 atoms): 7 to 15 s each on 16 vCPUs (AMD EPYC).", "r²SCAN+rVV10 relaxation of a slab in our DFT code, 5 runs (36 to 148 atoms): 49 to 847 s each on 16 vCPUs (AMD EPYC).", "r²SCAN+rVV10 single point of a slab in our DFT code, 5 runs (36 to 148 atoms): 31 to 391 s each on 16 vCPUs (AMD EPYC)."]}